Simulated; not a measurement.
{"formula": "AcAuGa6", "space_group": "P4/mmm", "property": "Bader charges", "method": {"name": "r²SCAN, with Bader's analysis of the density", "program": "our DFT code", "known_error": "In our tests on over 100 crystals, our DFT code's and VASP's mean charges of an element differed by 0.01 e in the median, and by about 0.3 e at most, in perchlorates, where our DFT code's match a calculation with all the electrons."}, "notes": ["Sites are numbered by element in the order of the structure's list, and are given only where an element's atoms differ by 0.05 e or more.", "A Bader charge is not an oxidation state: in a salt it's usually smaller, and in an alloy it also counts how the atoms share the space.", "Our own script averages the atoms' charges, and gives any maximum of the density on a bond between two like atoms of a non-metal or metalloid to those atoms.", "Electrons between the atoms, as in an electride, count as an atom's unless the density has a maximum there.", "The values leave out spin–orbit coupling."], "values": {"mean_charges_e": {"Ac": 1.65, "Au": -1.11, "Ga": -0.09}, "charges_of_unlike_sites_e": {"Ga1": -0.46, "Ga2": 0.09}, "mean_basin_volumes_Å3": {"Ac": 25.8, "Au": 23.6, "Ga": 18.9}}, "structure": {"cell": {"a": 4.568, "c": 7.789}, "sites": [["Ac", "1a", 0, 0, 0], ["Au", "1b", 0, 0, 0.5], ["Ga", "2h", 0.5, 0.5, 0.1592], ["Ga", "4i", 0, 0.5, 0.3263]], "relaxed_in": "r²SCAN", "starting_structure": "a guess, made by putting other elements into another crystal's structure, and relaxing or resizing it with learned potentials"}, "ground_state": {"method": "r²SCAN", "program": "our DFT code", "energy_above_hull_meV_per_atom": 0, "magnetic_order": "none"}, "run_times": {"this_property": ["Our DFT code, r²SCAN single point with Bader charges (8 atoms, 512 k-points): 30 s on 4 vCPUs (Intel Xeon)."]}}